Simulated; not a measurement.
{"formula": "Mg3Au2Zn9", "space_group": "Immm", "property": "Bader charges", "method": {"name": "r²SCAN, with Bader's analysis of the density", "program": "our DFT code", "known_error": "In our tests on over 100 crystals, our DFT code's and VASP's mean charges of an element differed by 0.01 e in the median, and by about 0.3 e at most, in perchlorates, where our DFT code's match a calculation with all the electrons."}, "notes": ["Sites are numbered by element in the order of the structure's list, and are given only where an element's atoms differ by 0.05 e or more.", "A Bader charge is not an oxidation state: in a salt it's usually smaller, and in an alloy it also counts how the atoms share the space.", "Our own script averages the atoms' charges, and gives any maximum of the density on a bond between two like atoms of a non-metal or metalloid to those atoms.", "Electrons between the atoms, as in an electride, count as an atom's unless the density has a maximum there.", "The values leave out spin–orbit coupling."], "structure": {"cell": {"a": 4.24, "b": 8.666, "c": 12.714}, "sites": [["Mg", "2a", 0, 0, 0], ["Mg", "4i", 0, 0, 0.3125], ["Au", "4h", 0, 0.2106, 0.5], ["Zn", "2d", 0.5, 0, 0.5], ["Zn", "8l", 0, 0.269, 0.1252], ["Zn", "8l", 0, 0.3562, 0.3146]], "relaxed_in": "r²SCAN", "starting_structure": "a guess, made by putting other elements into a known structure and scaling its cell"}, "values": {"mean_charges_e": {"Mg": 1.58, "Au": -1.24, "Zn": -0.25}, "charges_of_unlike_sites_e": {"Mg1": 1.53, "Mg2": 1.61, "Zn1": 0.1, "Zn2": -0.28, "Zn3": -0.31}, "mean_basin_volumes_Å3": {"Mg": 7.0, "Au": 25.8, "Zn": 17.9}}, "ground_state": {"method": "r²SCAN", "program": "our DFT code", "energy_above_hull_meV_per_atom": 90, "magnetic_order": "none"}, "run_times": {"this_property": ["Our DFT code, r²SCAN single point with Bader charges (14 atoms, 400 k-points): 17 s on 16 vCPUs (AMD EPYC)."]}}